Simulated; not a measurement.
{"formula": "La2Al2GeS8", "space_group": "Cmc2_1", "property": "Bader charges", "method": {"name": "r²SCAN, with Bader's analysis of the density", "program": "our DFT code", "known_error": "In our tests on over 100 crystals, our DFT code's and VASP's mean charges of an element differed by 0.01 e in the median, and by about 0.3 e at most, in perchlorates, where our DFT code's match a calculation with all the electrons."}, "notes": ["Sites are numbered by element in the order of the structure's list, and are given only where an element's atoms differ by 0.05 e or more.", "A Bader charge is not an oxidation state: in a salt it's usually smaller, and in an alloy it also counts how the atoms share the space.", "Our own script averages the atoms' charges, and gives any maximum of the density on a bond between two like atoms of a non-metal or metalloid to those atoms.", "The remaining notes are on the crystal's structure and ground state.", "The gap in r²SCAN is typically 20 to 30% too narrow, by our tests."], "values": {"mean_charges_e": {"La": 2.01, "Al": 2.35, "Ge": 1.45, "S": -1.27}, "charges_of_unlike_sites_e": {"S1": -0.97, "S2": -0.99, "S3": -1.16, "S4": -1.52, "S5": -1.41}, "mean_basin_volumes_Å3": {"La": 21.4, "Al": 4.9, "Ge": 12.7, "S": 29.0}}, "structure": {"cell": {"a": 17.71, "b": 5.822, "c": 11.518}, "sites": [["La", "8b", 0.1381, 0.0388, 0], ["Al", "8b", 0.1937, 0.4937, 0.2923], ["Ge", "4a", 0, 0.4215, 0.726], ["S", "4a", 0, 0.2035, 0.5706], ["S", "4a", 0, 0.2334, 0.8921], ["S", "8b", 0.0919, 0.3101, 0.2235], ["S", "8b", 0.1902, 0.1327, 0.7423], ["S", "8b", 0.1916, 0.4642, 0.4835]], "relaxed_in": "r²SCAN", "starting_structure": "a guess, made by putting other elements into another crystal's structure, and relaxing or resizing it with learned potentials"}, "ground_state": {"method": "r²SCAN", "program": "our DFT code", "energy_above_hull_meV_per_atom": 0, "magnetic_order": "none"}, "run_times": {"this_property": ["Our DFT code, r²SCAN single point with Bader charges (26 atoms, 80 k-points): 25 s on 16 vCPUs (AMD EPYC)."]}}